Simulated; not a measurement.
{"formula": "Rb2Al(IO3)6", "space_group": "R-3", "property": "plasma frequency and Fermi velocity", "method": {"name": "r²SCAN", "program": "The DFT code and BoltzTraP2 26.3.1", "known_error": "In our tests on 28 metals, its plasma frequencies missed the measured ones by 13% in the median and were mostly too high, most of all in the magnets Fe and FeSn, at 1.7 and 2.6 times the measured."}, "notes": ["BoltzTraP2 interpolated the bands from 222 irreducible k-points. The sums over the Fermi surface are at 300 K, without spin–orbit coupling. The plasma frequency is Drude's, unscreened. All electrons are taken to have one mean free path λ, which isn't calculated. Correlations that make electrons heavier are left out.", "These are the figures of the magnetic order that is given, and can change much with that order.", "The remaining notes are on the crystal's structure and ground state.", "Without a U, r²SCAN can turn an insulating oxide or halide with moments into a metal.", "r²SCAN can give a metal moments that are too large, or that the real one lacks, and can choose the wrong order."], "caution": "The crystal's structure or ground state is in some doubt; see the notes after the results.", "values": {"plasma_frequency_eV": 0.51, "rms_fermi_velocity_1e5_m_per_s": 0.72, "resistivity_times_mean_free_path_1e-16_ohm_m2": 158, "lowest_plasma_frequency_eV": 0.38, "highest_plasma_frequency_eV": 0.56, "resistivity_times_mean_free_path_along_best_axis_1e-16_ohm_m2": 139, "resistivity_times_mean_free_path_along_worst_axis_1e-16_ohm_m2": 218, "spin_polarisation_of_current_percent": -56}, "structure": {"cell": {"a": 11.389, "c": 11.278}, "sites": [["Rb", "6c", 0, 0, 0.3332], ["Al", "3a", 0, 0, 0], ["I", "18f", 0.0269, 0.4115, 0.7737], ["O", "18f", 0.0406, 0.5681, 0.3668], ["O", "18f", 0.0626, 0.1511, 0.1038], ["O", "18f", 0.061, 0.5377, 0.1243]], "relaxed_in": "r²SCAN", "starting_structure": "a guess, made by putting other elements into another crystal's structure, and relaxing or resizing it with learned potentials"}, "ground_state": {"method": "r²SCAN", "program": "dft", "energy_above_hull_meV_per_atom": 16, "magnetic_order": "ferromagnetic", "kind_of_order_is_decided_in_this_method": false}, "notes_on_the_results": {"notes": ["The plasma frequency is 0.56 eV in the ab plane and 0.38 along c, with a root mean square of 0.51.", "The resistivity times λ is 139 × 10⁻¹⁶ Ω m² in the ab plane and 218 along c, with a harmonic mean of 158.", "The mean plasma frequency is 0.24 eV for the majority spin and 0.45 eV for the minority spin, which add in squares. In these sums the two spins have 0.16 and 0.14 states per eV and atom, with root-mean-square velocities of 0.47 and 0.92 × 10⁵ m/s. With one relaxation time, the current's spin polarisation is 56%, in favour of the minority spin.", "The remaining notes are on the crystal's structure and ground state.", "The magnetic order is undecided, since no order with opposed spins was tried.", "The ground state's Fermi level lies about 0.1 eV below a gap of about 3.7 eV, with 1 hole between them for every 27 atoms. A functional without exact exchange, or a high symmetry, can spread out a carrier that the real crystal traps."]}, "run_times": {"this_property": ["r²SCAN single point with band energies, 5 runs (27 atoms, 250 k-points, spin-polarised): from 73 s (bands at 32 k-points) to 1.9 min (bands at 320 k-points) on 16 vCPUs (Intel Xeon), summing to 8.2 min.", "BoltzTraP2, band interpolation and Boltzmann transport, 3 runs (27 atoms, 11 bands): from 3 s (32 irreducible k-points) to 4 s (222 irreducible k-points) on 4 vCPUs (AMD EPYC), summing to 10 s.", "Together these used 2.2 vCPU-hours."]}}